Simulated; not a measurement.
{"material": "amorphous Ge₃₁As₁₂Se₅₇", "family": "chalcogenide glasses", "design": {"Ge": 31, "As": 12, "Sb": 0, "Si": 0, "Ga": 0, "chalcogens": {"Se": 100}}, "nominal_atomic_percent": {"Ge": 31, "As": 12, "Se": 57.0}, "method": "One small cell of this glass, which a learned potential quenched from the melt. r²SCAN-D3 in the DFT code relaxed the atoms without spin, in a cell whose volume the potential had set, and HSE06 was run on the result. A gap lies between a cell's highest filled and lowest empty levels at Γ. The gap without tail states leaves about four orbitals per hundred atoms out of each band. The formation energy is from the elements' crystals, with no correction. The quench is many orders of magnitude faster than any real melt's, and the glass has no hydrogen or pores, so a deposited film may be denser or lighter. This composition may crystallise or unmix when it is really melted. In tests r²SCAN-D3 lowered the potential's resting cells by 20 to 75 meV/atom, so the potential's structures are approximate.", "check_against_measurements": "None of these values has been checked against measurements.", "atoms_in_the_cell": {"As": 10, "Ge": 25, "Se": 46}, "shows_crystalline_order": false, "formation_energy_ev_per_atom": -0.131, "r2scan_gap_ev": 1.149, "r2scan_gap_without_tail_states_ev": 1.615, "hse06_gap_ev": 1.59, "hse06_gap_without_tail_states_ev": 2.091, "relaxation": {"converged": true, "steps": 33, "energy_change_ev": -3.317, "largest_force_left_ev_per_angstrom": 0.055}, "structure_from_the_learned_potential": {"cubic_cell_side_angstrom": 13.417, "positions_angstrom": {"As": [[3.35, 10.798, 8.198], [9.285, 11.067, 5.388], [3.348, 2.593, 7.474], [2.623, 10.137, 12.607], [3.289, 0.553, 2.033], [12.098, 8.187, 3.833], [10.935, 8.709, 1.598], [1.3, 2.358, 10.235], [9.847, 5.472, 11.401], [2.479, 0.622, 12.928]], "Ge": [[1.626, 6.859, 2.693], [2.413, 10.516, 2.701], [11.047, 9.378, 5.803], [6.415, 9.745, 8.208], [7.967, 0.852, 3.387], [10.802, 5.382, 0.443], [2.947, 7.975, 9.686], [7.513, 7.572, 5.153], [1.547, 4.67, 9.313], [7.407, 1.662, 11.064], [7.57, 4.621, 11.782], [7.934, 11.527, 11.368], [11.462, 0.752, 4.569], [1.032, 0.086, 2.977], [9.302, 2.416, 6.056], [4.949, 8.062, 2.037], [9.593, 6.285, 5.741], [11.55, 10.582, 9.252], [11.391, 4.04, 9.768], [7.987, 7.922, 12.74], [5.678, 2.483, 5.064], [4.262, 5.993, 5.358], [10.83, 0.437, 11.035], [0.293, 1.739, 0.08], [3.224, 4.035, 1.515]], "Se": [[10.94, 0.916, 6.867], [6.085, 6.315, 3.563], [6.48, 7.522, 7.361], [3.591, 5.726, 10.007], [7.887, 9.666, 4.022], [4.745, 9.686, 10.063], [5.757, 4.331, 6.524], [1.774, 0.979, 8.331], [3.226, 8.584, 3.88], [6.991, 10.036, 13.032], [4.253, 11.762, 1.848], [2.483, 8.651, 7.473], [9.959, 2.539, 3.704], [3.253, 6.55, 0.82], [0.22, 1.717, 4.47], [0.737, 3.823, 1.047], [9.839, 12.36, 12.592], [12.428, 12.841, 9.657], [6.19, 6.37, 12.552], [12.576, 10.728, 7.006], [11.79, 2.41, 12.094], [13.062, 5.888, 9.993], [9.037, 7.138, 1.445], [9.328, 4.421, 7.29], [10.667, 12.07, 3.639], [6.361, 2.687, 2.854], [2.544, 4.767, 3.847], [12.334, 7.298, 0.278], [1.704, 4.339, 6.97], [10.391, 7.78, 7.415], [9.191, 1.292, 9.542], [3.383, 2.309, 11.469], [1.29, 8.629, 11.23], [1.841, 12.147, 11.53], [0.964, 9.865, 0.964], [6.116, 13.117, 11.24], [7.873, 2.689, 13.162], [9.436, 7.759, 10.86], [5.211, 11.15, 6.728], [12.693, 0.017, 1.361], [8.443, 10.775, 9.102], [1.193, 11.609, 4.376], [6.448, 3.555, 9.991], [11.414, 5.931, 4.187], [7.338, 0.961, 6.003], [3.568, 1.473, 5.342]]}}, "structure_relaxed_by_dft": {"cubic_cell_side_angstrom": 13.417, "positions_angstrom": {"As": [[2.781, 10.39, 8.173], [9.273, 11.158, 5.523], [3.173, 2.454, 7.47], [3.029, 9.619, 12.646], [2.946, 0.66, 1.579], [12.163, 8.412, 3.888], [11.099, 8.978, 1.641], [1.336, 2.068, 10.299], [10.175, 5.372, 11.825], [2.05, 13.367, 12.718]], "Ge": [[1.704, 7.127, 2.629], [2.594, 10.666, 2.646], [11.068, 9.51, 5.903], [6.106, 10.094, 7.49], [7.657, 1.038, 2.99], [11.123, 5.428, 1.086], [2.978, 7.672, 9.595], [7.44, 7.693, 4.98], [1.674, 4.424, 9.513], [7.639, 1.587, 11.091], [7.87, 4.515, 11.935], [8.26, 11.52, 11.346], [11.297, 0.772, 4.404], [0.823, 0.076, 2.783], [9.174, 2.549, 5.789], [5.027, 7.955, 1.787], [9.565, 6.458, 5.586], [11.704, 10.352, 9.547], [11.547, 4.012, 10.065], [8.23, 7.972, 12.802], [5.396, 2.648, 4.909], [4.224, 6.191, 5.323], [10.99, 0.305, 11.235], [0.218, 2.034, 0.095], [2.707, 4.155, 1.546]], "Se": [[10.756, 1.075, 6.698], [6.114, 6.349, 3.443], [6.318, 7.656, 7.053], [3.734, 5.513, 10.143], [7.644, 9.952, 4.153], [4.725, 9.39, 9.629], [5.57, 4.394, 6.403], [1.572, 0.849, 8.253], [3.529, 8.786, 3.734], [7.041, 10.009, 12.77], [4.312, 12.235, 2.246], [2.116, 8.091, 7.462], [9.832, 2.585, 3.471], [3.231, 6.52, 0.677], [0.082, 1.57, 4.501], [0.127, 4.155, 1.304], [9.841, 12.424, 12.861], [12.744, 12.568, 10.288], [6.539, 6.283, 12.827], [12.436, 10.948, 7.174], [11.553, 2.422, 12.251], [13.379, 5.586, 10.618], [9.156, 7.529, 1.594], [9.172, 4.552, 7.011], [10.493, 12.095, 3.594], [5.957, 2.812, 2.643], [2.417, 5.008, 3.894], [12.508, 7.377, 0.546], [1.594, 4.325, 7.148], [10.301, 7.818, 7.382], [9.489, 1.256, 9.668], [3.321, 1.703, 11.577], [1.419, 8.686, 11.096], [3.557, 11.758, 11.735], [1.261, 10.257, 0.735], [6.387, 13.034, 11.118], [8.012, 2.513, 13.262], [9.689, 7.561, 10.996], [4.084, 11.122, 6.401], [12.4, 0.195, 1.328], [9.117, 10.758, 9.326], [0.971, 11.524, 4.096], [6.664, 3.513, 10.111], [11.529, 6.134, 4.227], [7.198, 1.114, 5.639], [3.397, 1.448, 5.299]]}}, "run_times": ["a learned potential's quench at 0.5 K/ps in LAMMPS, 4 melts to a run, 4 runs (400 atoms): 7,455 to 8,074 s each on 4 vCPUs (AMD EPYC).", "a learned potential's quench of 6 small cells in LAMMPS (81 atoms): 319 s on 4 vCPUs (AMD EPYC).", "r²SCAN-D3 relaxation, 6 runs (78 to 81 atoms): 129 to 376 s each on 16 vCPUs (AMD EPYC).", "r²SCAN-D3 single point, 6 runs (78 to 81 atoms): 9 to 25 s each on 16 vCPUs (AMD EPYC, Intel Xeon).", "HSE06 single point, 6 runs (78 to 81 atoms): 32 to 63 s each on 16 vCPUs (AMD EPYC, Intel Xeon)."]}